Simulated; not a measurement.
{"series": "Thermal ALD from Ti(N(CH3)2)2Cl2 and Si2H6", "what_changes": "the film or its face", "about": "These values are gathered from the members' own records, and the series may have further members that aren't given here. A pair of members is compared in the methods that have both. The methods disagree on it if two put it in opposite orders, each by more than any stated margin, and it's otherwise too close to tell if one is within that margin. Signs are counted likewise. A percentage is null where the mean size is within the margin. Agreement between methods doesn't show that they're right.", "quantities": [{"quantity": "the lowest temperature at which the precursor by itself goes on depositing its metal, or a carbide, nitride, oxide or phosphide of it, in K", "methods_and_checks": ["Our own mean-field simulations of thermal ALD on one face of the film, every 25 °C from 50 to 650 °C, with rate constants from plane-wave DFT: rev-vdW-DF2's structures and vibrations, and each functional's single points. Doses are 10 Pa of the precursor for 2 s and 100 Pa of each co-reactant for 10 s. optB88-vdW is close kin to rev-vdW-DF2, and RPBE has no dispersion, which can give a molecule a false barrier to landing. The model has only the film's own surface and buries free carbon only where a quantity says so, so it can miss the decomposition that ends a real window. It assumes that by-products never return, so that an uphill cycle can run, that a dose of Si or B limits itself, and that just one layer of a compound film can react in a cycle, and mixes freely. It also assumes that H and a co-reactant's own species don't crowd the precursor's, though in DFT's layers they do. Many windows rest on that, so a note gives rev-vdW-DF2's value with shared crowding where it differs. Each cycle has its own list of steps, whose choice can change a carbon-bearing precursor's growth hundreds of times, and decide whether there is any. A full layer can jam, since a step's products need their whole size in it, which can give a false lack of growth. Growth can be very sensitive to those sizes: making one residue 7% smaller cut one cycle's a hundredfold, and giving fragments that differ only in H their own sizes, in place of one, moved some onsets by over 200 K, in several functionals alike. Growth counts as the film's where it's near its composition, the precursor doesn't go on depositing with its residues, and no one foreign solid stays favoured, with over one atom a nm² of its foreign elements on the face, through all the doses (in unlimited growth, the precursor's) of the last cycle, or of most of the last ones where they swing. One usually is after some dose, so a real film may be impure. Growth doesn't count as self-limited where a longer dose of the precursor, or of a co-reactant with Al or Zn, was found to raise the deposit steeply, to several layers. All four functionals put every checked deposition from a halide, a carbonyl or RuO4 too far uphill, by about half of its enthalpy's mean size, so a lack of growth, or etching, may be false even where they agree. This model missed our pass mark against published processes (70% of each outcome right, and temperatures within 50 K, better than guessing their median and 75% in order). So did an earlier version, whose cases guided its changes. It ran at its own doses, on flat faces, and is fitted to no case, but wasn't built blind to any. Growth counted, self-limited or not, at any temperature that the paper tried, unless one foreign solid stayed favoured. The figures are rev-vdW-DF2's. Its new cases are too few for a pass. Of 6 processes that grew the metal, it grew it in 3, but all of those are just old cases with one more dose. In 6 that grew an oxide or a nitride, it grew no metal, but nothing else either. For 7 precursors, its temperatures of decomposition were a mean 219 K from the published ones (42% of the absolute temperature; +162 K with its sign), or 120 K (23%; +40 K) if their carbon can become graphite, against 85 K for guessing their median. Many of the published ones are only upper bounds, and one is disputed. On the old cases, which are no test of the changes, it grew the metal in 19 of the 24 that did (RPBE in 4, and rev-vdW-DF2 in 2 if every adsorbate crowds every other), and wrongly in 3 of the 11 that didn't. It was off by 78 K (16%; +58 K) in 18 lowest reported temperatures of growth, against 47 K for guessing, and by 267 K (50%; +255 K) in 8 of decomposition, or 126 K (24%; +37 K) with graphite, against 86 K. Temperatures outside 50 to 650 °C count as those ends, and without graphite 9 of the 15 precursors didn't decompose below 650 °C. Most of the processes that grew the metal burn the ligands of Ru, Rh or Ir, and none confirms the model's growth from a chloride, or of a silicide or an aluminide. The model also missed our pass mark on published processes for Co, Cu, Ni, Pt, W and four nitrides, with no silicide or aluminide among them. They were listed beforehand, but the model was then changed after runs on closely related cycles, and a few weren't calculated. In rev-vdW-DF2 it grew the metal in 13 of 15 that did (7 if every adsorbate crowds every other, and 4 in RPBE), though two of those were only a Cu precursor's own decomposition. The count stayed at 13 until more of nitrogen's steps were added, which made it 14, but that came after these results had been seen, so the gain is no test. It grew the metal in just 2 of 12 more that had been set aside as poorer tests. It grew a conducting nitride in 2 of 10 that did, and only from 450 °C. Of 28 that gave an oxide, another nitride or nothing, it wrongly grew the conductor in 11 (4 with that crowding), and nothing in 14. With O₂ or O₃ as the only co-reactant, all 12 processes of Co, Cu, Ni and W really gave oxides, but it gave the metal in 7. It was off by a mean 122 K (23% of the absolute temperature; +89 K with its sign) in 11 lowest reported temperatures of growth, most of all on the nitrides, against 79 K for guessing their median. In 11 temperatures of decomposition, many only bounds and none on Cu or Ni, it was off by 264 K (51%; +264 K), or 135 K (26%; +84 K) with graphite, against 66 K. Those figures count as 650 °C the 2 that didn't grow below that, and the 7 that didn't decompose (1 with graphite)."], "members": [{"member": "C49-TiSi₂(021)", "note": "No temperature can be given in RPBE. With shared crowding, 798 K. Any metal from the precursor by itself grows at this compound face's rates, though it would soon cover the face, so such growth may be false. The precursor's carbon has no sink in the model's main runs, so any that stays shuts the face, and limits the growth by assumption. A lack of deposition by the precursor alone, or a window's upper end, is therefore no sign that it's stable. In the other limit, if its carbon can also become graphite with no barrier, which may be too easy, the precursor alone first goes on depositing at 175 °C in rev-vdW-DF2. Only bare C atoms and chains become graphite, so any other fragments can jam the face, and delay that by over 100 K.", "rev-vdW-DF2": 548.0, "r²SCAN+rVV10": 598.0, "optB88-vdW": 548.0}, {"member": "C54-TiSi₂(111)", "note": "No temperature can be given in RPBE. Any metal from the precursor by itself grows at this compound face's rates, though it would soon cover the face, so such growth may be false. The precursor's carbon has no sink in the model's main runs, so any that stays shuts the face, and limits the growth by assumption. A lack of deposition by the precursor alone, or a window's upper end, is therefore no sign that it's stable. In the other limit, if its carbon can also become graphite with no barrier, which may be too easy, the precursor alone first goes on depositing at 225 °C in rev-vdW-DF2. Only bare C atoms and chains become graphite, so any other fragments can jam the face, and delay that by over 100 K. Near or below the simulated amounts of C*, DFT's layers rebuild the face or react, so their saturation is unsure, and a real face may go on reacting.", "rev-vdW-DF2": 523.0, "r²SCAN+rVV10": 573.0, "optB88-vdW": 548.0}, {"member": "C54-TiSi₂(131)", "note": "No temperature can be given in RPBE. With shared crowding, 823 K. Any metal from the precursor by itself grows at this compound face's rates, though it would soon cover the face, so such growth may be false. The precursor's carbon has no sink in the model's main runs, so any that stays shuts the face, and limits the growth by assumption. A lack of deposition by the precursor alone, or a window's upper end, is therefore no sign that it's stable. In the other limit, if its carbon can also become graphite with no barrier, which may be too easy, the precursor alone first goes on depositing at 500 °C in rev-vdW-DF2. Only bare C atoms and chains become graphite, so any other fragments can jam the face, and delay that by over 100 K.", "rev-vdW-DF2": 773.0, "r²SCAN+rVV10": 848.0, "optB88-vdW": 823.0}, {"member": "Ti₅Si₃(0001)", "note": "With shared crowding, 598 K. Any metal from the precursor by itself grows at this compound face's rates, though it would soon cover the face, so such growth may be false. The precursor's carbon has no sink in the model's main runs, so any that stays shuts the face, and limits the growth by assumption. A lack of deposition by the precursor alone, or a window's upper end, is therefore no sign that it's stable. In the other limit, if its carbon can also become graphite with no barrier, which may be too easy, the precursor alone first goes on depositing at 300 °C in rev-vdW-DF2. Only bare C atoms and chains become graphite, so any other fragments can jam the face, and delay that by over 100 K.", "rev-vdW-DF2": 573.0, "r²SCAN+rVV10": 623.0, "optB88-vdW": 598.0, "RPBE": 673.0}], "agreement": {"margin": 25.0, "all methods but RPBE": {"on_each_member's_sign": {"agree": 4, "disagree": 0}, "on_each_pair's_order": {"agree": 4, "disagree": 0, "too_close_to_tell": 2}}, "all methods": {"on_each_member's_sign": {"agree": 4, "disagree": 0}, "on_each_pair's_order": {"agree": 4, "disagree": 0, "too_close_to_tell": 2}}, "r²SCAN+rVV10 against rev-vdW-DF2": {"on_each_member's_sign": {"agree": 4, "disagree": 0}, "on_each_pair's_order": {"agree": 4, "disagree": 0, "too_close_to_tell": 2}, "mean_difference": 56.2, "mean_absolute_difference_as_percent_of_the_mean_size": 9.3, "mean_absolute_difference_in_changes_between_members_as_percent_of_their_mean_size": 9.7}, "optB88-vdW against rev-vdW-DF2": {"on_each_member's_sign": {"agree": 4, "disagree": 0}, "on_each_pair's_order": {"agree": 4, "disagree": 0, "too_close_to_tell": 2}, "mean_difference": 25.0, "mean_absolute_difference_as_percent_of_the_mean_size": 4.1, "mean_absolute_difference_in_changes_between_members_as_percent_of_their_mean_size": 19.4}}}, {"quantity": "the lowest temperature at which one dose of the precursor by itself leaves a C atom a nm² in broken ligands, in K", "methods_and_checks": ["Our own mean-field simulations of thermal ALD on one face of the film, every 25 °C from 50 to 650 °C, with rate constants from plane-wave DFT: rev-vdW-DF2's structures and vibrations, and each functional's single points. Doses are 10 Pa of the precursor for 2 s and 100 Pa of each co-reactant for 10 s. optB88-vdW is close kin to rev-vdW-DF2, and RPBE has no dispersion, which can give a molecule a false barrier to landing. The model has only the film's own surface and buries free carbon only where a quantity says so, so it can miss the decomposition that ends a real window. It assumes that by-products never return, so that an uphill cycle can run, that a dose of Si or B limits itself, and that just one layer of a compound film can react in a cycle, and mixes freely. It also assumes that H and a co-reactant's own species don't crowd the precursor's, though in DFT's layers they do. Many windows rest on that, so a note gives rev-vdW-DF2's value with shared crowding where it differs. Each cycle has its own list of steps, whose choice can change a carbon-bearing precursor's growth hundreds of times, and decide whether there is any. A full layer can jam, since a step's products need their whole size in it, which can give a false lack of growth. Growth can be very sensitive to those sizes: making one residue 7% smaller cut one cycle's a hundredfold, and giving fragments that differ only in H their own sizes, in place of one, moved some onsets by over 200 K, in several functionals alike. Growth counts as the film's where it's near its composition, the precursor doesn't go on depositing with its residues, and no one foreign solid stays favoured, with over one atom a nm² of its foreign elements on the face, through all the doses (in unlimited growth, the precursor's) of the last cycle, or of most of the last ones where they swing. One usually is after some dose, so a real film may be impure. Growth doesn't count as self-limited where a longer dose of the precursor, or of a co-reactant with Al or Zn, was found to raise the deposit steeply, to several layers. All four functionals put every checked deposition from a halide, a carbonyl or RuO4 too far uphill, by about half of its enthalpy's mean size, so a lack of growth, or etching, may be false even where they agree. This model missed our pass mark against published processes (70% of each outcome right, and temperatures within 50 K, better than guessing their median and 75% in order). So did an earlier version, whose cases guided its changes. It ran at its own doses, on flat faces, and is fitted to no case, but wasn't built blind to any. Growth counted, self-limited or not, at any temperature that the paper tried, unless one foreign solid stayed favoured. The figures are rev-vdW-DF2's. Its new cases are too few for a pass. Of 6 processes that grew the metal, it grew it in 3, but all of those are just old cases with one more dose. In 6 that grew an oxide or a nitride, it grew no metal, but nothing else either. For 7 precursors, its temperatures of decomposition were a mean 219 K from the published ones (42% of the absolute temperature; +162 K with its sign), or 120 K (23%; +40 K) if their carbon can become graphite, against 85 K for guessing their median. Many of the published ones are only upper bounds, and one is disputed. On the old cases, which are no test of the changes, it grew the metal in 19 of the 24 that did (RPBE in 4, and rev-vdW-DF2 in 2 if every adsorbate crowds every other), and wrongly in 3 of the 11 that didn't. It was off by 78 K (16%; +58 K) in 18 lowest reported temperatures of growth, against 47 K for guessing, and by 267 K (50%; +255 K) in 8 of decomposition, or 126 K (24%; +37 K) with graphite, against 86 K. Temperatures outside 50 to 650 °C count as those ends, and without graphite 9 of the 15 precursors didn't decompose below 650 °C. Most of the processes that grew the metal burn the ligands of Ru, Rh or Ir, and none confirms the model's growth from a chloride, or of a silicide or an aluminide. The model also missed our pass mark on published processes for Co, Cu, Ni, Pt, W and four nitrides, with no silicide or aluminide among them. They were listed beforehand, but the model was then changed after runs on closely related cycles, and a few weren't calculated. In rev-vdW-DF2 it grew the metal in 13 of 15 that did (7 if every adsorbate crowds every other, and 4 in RPBE), though two of those were only a Cu precursor's own decomposition. The count stayed at 13 until more of nitrogen's steps were added, which made it 14, but that came after these results had been seen, so the gain is no test. It grew the metal in just 2 of 12 more that had been set aside as poorer tests. It grew a conducting nitride in 2 of 10 that did, and only from 450 °C. Of 28 that gave an oxide, another nitride or nothing, it wrongly grew the conductor in 11 (4 with that crowding), and nothing in 14. With O₂ or O₃ as the only co-reactant, all 12 processes of Co, Cu, Ni and W really gave oxides, but it gave the metal in 7. It was off by a mean 122 K (23% of the absolute temperature; +89 K with its sign) in 11 lowest reported temperatures of growth, most of all on the nitrides, against 79 K for guessing their median. In 11 temperatures of decomposition, many only bounds and none on Cu or Ni, it was off by 264 K (51%; +264 K), or 135 K (26%; +84 K) with graphite, against 66 K. Those figures count as 650 °C the 2 that didn't grow below that, and the 7 that didn't decompose (1 with graphite)."], "members": [{"member": "C49-TiSi₂(021)", "note": "None up to 923 K in RPBE. Perhaps lower in rev-vdW-DF2, r²SCAN+rVV10 and optB88-vdW. Any metal from the precursor by itself grows at this compound face's rates, though it would soon cover the face, so such growth may be false. The precursor's carbon has no sink in the model's main runs, so any that stays shuts the face, and limits the growth by assumption. A lack of deposition by the precursor alone, or a window's upper end, is therefore no sign that it's stable. In the other limit, if its carbon can also become graphite with no barrier, which may be too easy, the precursor alone first goes on depositing at 175 °C in rev-vdW-DF2. Only bare C atoms and chains become graphite, so any other fragments can jam the face, and delay that by over 100 K.", "rev-vdW-DF2": 323.0, "r²SCAN+rVV10": 323.0, "optB88-vdW": 323.0}, {"member": "C54-TiSi₂(111)", "note": "None up to 923 K in RPBE. With shared crowding, 398 K. Any metal from the precursor by itself grows at this compound face's rates, though it would soon cover the face, so such growth may be false. The precursor's carbon has no sink in the model's main runs, so any that stays shuts the face, and limits the growth by assumption. A lack of deposition by the precursor alone, or a window's upper end, is therefore no sign that it's stable. In the other limit, if its carbon can also become graphite with no barrier, which may be too easy, the precursor alone first goes on depositing at 225 °C in rev-vdW-DF2. Only bare C atoms and chains become graphite, so any other fragments can jam the face, and delay that by over 100 K. Near or below the simulated amounts of C*, DFT's layers rebuild the face or react, so their saturation is unsure, and a real face may go on reacting.", "rev-vdW-DF2": 373.0, "r²SCAN+rVV10": 423.0, "optB88-vdW": 423.0}, {"member": "C54-TiSi₂(131)", "note": "Perhaps lower in rev-vdW-DF2, r²SCAN+rVV10, optB88-vdW and RPBE. Any metal from the precursor by itself grows at this compound face's rates, though it would soon cover the face, so such growth may be false. The precursor's carbon has no sink in the model's main runs, so any that stays shuts the face, and limits the growth by assumption. A lack of deposition by the precursor alone, or a window's upper end, is therefore no sign that it's stable. In the other limit, if its carbon can also become graphite with no barrier, which may be too easy, the precursor alone first goes on depositing at 500 °C in rev-vdW-DF2. Only bare C atoms and chains become graphite, so any other fragments can jam the face, and delay that by over 100 K.", "rev-vdW-DF2": 323.0, "r²SCAN+rVV10": 323.0, "optB88-vdW": 323.0, "RPBE": 323.0}, {"member": "Ti₅Si₃(0001)", "note": "Perhaps lower in rev-vdW-DF2, r²SCAN+rVV10, optB88-vdW and RPBE. Any metal from the precursor by itself grows at this compound face's rates, though it would soon cover the face, so such growth may be false. The precursor's carbon has no sink in the model's main runs, so any that stays shuts the face, and limits the growth by assumption. A lack of deposition by the precursor alone, or a window's upper end, is therefore no sign that it's stable. In the other limit, if its carbon can also become graphite with no barrier, which may be too easy, the precursor alone first goes on depositing at 300 °C in rev-vdW-DF2. Only bare C atoms and chains become graphite, so any other fragments can jam the face, and delay that by over 100 K.", "rev-vdW-DF2": 323.0, "r²SCAN+rVV10": 323.0, "optB88-vdW": 323.0, "RPBE": 323.0}], "agreement": {"margin": 25.0, "all methods but RPBE": {"on_each_member's_sign": {"agree": 4, "disagree": 0}, "on_each_pair's_order": {"agree": 3, "disagree": 0, "too_close_to_tell": 3}}, "all methods": {"on_each_member's_sign": {"agree": 4, "disagree": 0}, "on_each_pair's_order": {"agree": 3, "disagree": 0, "too_close_to_tell": 3}}, "r²SCAN+rVV10 against rev-vdW-DF2": {"on_each_member's_sign": {"agree": 4, "disagree": 0}, "on_each_pair's_order": {"agree": 3, "disagree": 0, "too_close_to_tell": 3}, "mean_difference": 12.5, "mean_absolute_difference_as_percent_of_the_mean_size": 3.7, "mean_absolute_difference_in_changes_between_members_as_percent_of_their_mean_size": null}, "optB88-vdW against rev-vdW-DF2": {"on_each_member's_sign": {"agree": 4, "disagree": 0}, "on_each_pair's_order": {"agree": 3, "disagree": 0, "too_close_to_tell": 3}, "mean_difference": 12.5, "mean_absolute_difference_as_percent_of_the_mean_size": 3.7, "mean_absolute_difference_in_changes_between_members_as_percent_of_their_mean_size": null}, "RPBE against rev-vdW-DF2": {"on_each_member's_sign": {"agree": 2, "disagree": 0}, "on_each_pair's_order": {"agree": 0, "disagree": 0, "too_close_to_tell": 1}, "mean_difference": 0.0, "mean_absolute_difference_as_percent_of_the_mean_size": 0.0, "mean_absolute_difference_in_changes_between_members_as_percent_of_their_mean_size": null}}}, {"quantity": "the lowest temperature at which the precursor by itself goes on depositing if its carbon can also become graphite with no barrier, in K", "methods_and_checks": ["Our own mean-field simulations of thermal ALD on one face of the film, every 25 °C from 50 to 650 °C, with rate constants from plane-wave DFT: rev-vdW-DF2's structures and vibrations, and each functional's single points. Doses are 10 Pa of the precursor for 2 s and 100 Pa of each co-reactant for 10 s. optB88-vdW is close kin to rev-vdW-DF2, and RPBE has no dispersion, which can give a molecule a false barrier to landing. The model has only the film's own surface and buries free carbon only where a quantity says so, so it can miss the decomposition that ends a real window. It assumes that by-products never return, so that an uphill cycle can run, that a dose of Si or B limits itself, and that just one layer of a compound film can react in a cycle, and mixes freely. It also assumes that H and a co-reactant's own species don't crowd the precursor's, though in DFT's layers they do. Many windows rest on that, so a note gives rev-vdW-DF2's value with shared crowding where it differs. Each cycle has its own list of steps, whose choice can change a carbon-bearing precursor's growth hundreds of times, and decide whether there is any. A full layer can jam, since a step's products need their whole size in it, which can give a false lack of growth. Growth can be very sensitive to those sizes: making one residue 7% smaller cut one cycle's a hundredfold, and giving fragments that differ only in H their own sizes, in place of one, moved some onsets by over 200 K, in several functionals alike. Growth counts as the film's where it's near its composition, the precursor doesn't go on depositing with its residues, and no one foreign solid stays favoured, with over one atom a nm² of its foreign elements on the face, through all the doses (in unlimited growth, the precursor's) of the last cycle, or of most of the last ones where they swing. One usually is after some dose, so a real film may be impure. Growth doesn't count as self-limited where a longer dose of the precursor, or of a co-reactant with Al or Zn, was found to raise the deposit steeply, to several layers. All four functionals put every checked deposition from a halide, a carbonyl or RuO4 too far uphill, by about half of its enthalpy's mean size, so a lack of growth, or etching, may be false even where they agree. This model missed our pass mark against published processes (70% of each outcome right, and temperatures within 50 K, better than guessing their median and 75% in order). So did an earlier version, whose cases guided its changes. It ran at its own doses, on flat faces, and is fitted to no case, but wasn't built blind to any. Growth counted, self-limited or not, at any temperature that the paper tried, unless one foreign solid stayed favoured. The figures are rev-vdW-DF2's. Its new cases are too few for a pass. Of 6 processes that grew the metal, it grew it in 3, but all of those are just old cases with one more dose. In 6 that grew an oxide or a nitride, it grew no metal, but nothing else either. For 7 precursors, its temperatures of decomposition were a mean 219 K from the published ones (42% of the absolute temperature; +162 K with its sign), or 120 K (23%; +40 K) if their carbon can become graphite, against 85 K for guessing their median. Many of the published ones are only upper bounds, and one is disputed. On the old cases, which are no test of the changes, it grew the metal in 19 of the 24 that did (RPBE in 4, and rev-vdW-DF2 in 2 if every adsorbate crowds every other), and wrongly in 3 of the 11 that didn't. It was off by 78 K (16%; +58 K) in 18 lowest reported temperatures of growth, against 47 K for guessing, and by 267 K (50%; +255 K) in 8 of decomposition, or 126 K (24%; +37 K) with graphite, against 86 K. Temperatures outside 50 to 650 °C count as those ends, and without graphite 9 of the 15 precursors didn't decompose below 650 °C. Most of the processes that grew the metal burn the ligands of Ru, Rh or Ir, and none confirms the model's growth from a chloride, or of a silicide or an aluminide. The model also missed our pass mark on published processes for Co, Cu, Ni, Pt, W and four nitrides, with no silicide or aluminide among them. They were listed beforehand, but the model was then changed after runs on closely related cycles, and a few weren't calculated. In rev-vdW-DF2 it grew the metal in 13 of 15 that did (7 if every adsorbate crowds every other, and 4 in RPBE), though two of those were only a Cu precursor's own decomposition. The count stayed at 13 until more of nitrogen's steps were added, which made it 14, but that came after these results had been seen, so the gain is no test. It grew the metal in just 2 of 12 more that had been set aside as poorer tests. It grew a conducting nitride in 2 of 10 that did, and only from 450 °C. Of 28 that gave an oxide, another nitride or nothing, it wrongly grew the conductor in 11 (4 with that crowding), and nothing in 14. With O₂ or O₃ as the only co-reactant, all 12 processes of Co, Cu, Ni and W really gave oxides, but it gave the metal in 7. It was off by a mean 122 K (23% of the absolute temperature; +89 K with its sign) in 11 lowest reported temperatures of growth, most of all on the nitrides, against 79 K for guessing their median. In 11 temperatures of decomposition, many only bounds and none on Cu or Ni, it was off by 264 K (51%; +264 K), or 135 K (26%; +84 K) with graphite, against 66 K. Those figures count as 650 °C the 2 that didn't grow below that, and the 7 that didn't decompose (1 with graphite)."], "members": [{"member": "C49-TiSi₂(021)", "note": "No temperature can be given in RPBE. With shared crowding, 798 K. Any metal from the precursor by itself grows at this compound face's rates, though it would soon cover the face, so such growth may be false. The precursor's carbon has no sink in the model's main runs, so any that stays shuts the face, and limits the growth by assumption. A lack of deposition by the precursor alone, or a window's upper end, is therefore no sign that it's stable. In the other limit, if its carbon can also become graphite with no barrier, which may be too easy, the precursor alone first goes on depositing at 175 °C in rev-vdW-DF2. Only bare C atoms and chains become graphite, so any other fragments can jam the face, and delay that by over 100 K.", "rev-vdW-DF2": 448.0, "r²SCAN+rVV10": 548.0, "optB88-vdW": 523.0}, {"member": "C54-TiSi₂(111)", "note": "No temperature can be given in RPBE. Any metal from the precursor by itself grows at this compound face's rates, though it would soon cover the face, so such growth may be false. The precursor's carbon has no sink in the model's main runs, so any that stays shuts the face, and limits the growth by assumption. A lack of deposition by the precursor alone, or a window's upper end, is therefore no sign that it's stable. In the other limit, if its carbon can also become graphite with no barrier, which may be too easy, the precursor alone first goes on depositing at 225 °C in rev-vdW-DF2. Only bare C atoms and chains become graphite, so any other fragments can jam the face, and delay that by over 100 K. Near or below the simulated amounts of C*, DFT's layers rebuild the face or react, so their saturation is unsure, and a real face may go on reacting.", "rev-vdW-DF2": 498.0, "r²SCAN+rVV10": 523.0, "optB88-vdW": 498.0}, {"member": "C54-TiSi₂(131)", "note": "No temperature can be given in RPBE. With shared crowding, 823 K. Any metal from the precursor by itself grows at this compound face's rates, though it would soon cover the face, so such growth may be false. The precursor's carbon has no sink in the model's main runs, so any that stays shuts the face, and limits the growth by assumption. A lack of deposition by the precursor alone, or a window's upper end, is therefore no sign that it's stable. In the other limit, if its carbon can also become graphite with no barrier, which may be too easy, the precursor alone first goes on depositing at 500 °C in rev-vdW-DF2. Only bare C atoms and chains become graphite, so any other fragments can jam the face, and delay that by over 100 K.", "rev-vdW-DF2": 773.0, "r²SCAN+rVV10": 773.0, "optB88-vdW": 823.0}, {"member": "Ti₅Si₃(0001)", "note": "With shared crowding, 598 K. Any metal from the precursor by itself grows at this compound face's rates, though it would soon cover the face, so such growth may be false. The precursor's carbon has no sink in the model's main runs, so any that stays shuts the face, and limits the growth by assumption. A lack of deposition by the precursor alone, or a window's upper end, is therefore no sign that it's stable. In the other limit, if its carbon can also become graphite with no barrier, which may be too easy, the precursor alone first goes on depositing at 300 °C in rev-vdW-DF2. Only bare C atoms and chains become graphite, so any other fragments can jam the face, and delay that by over 100 K.", "rev-vdW-DF2": 573.0, "r²SCAN+rVV10": 623.0, "optB88-vdW": 598.0, "RPBE": 673.0}], "agreement": {"margin": 25.0, "all methods but RPBE": {"on_each_member's_sign": {"agree": 4, "disagree": 0}, "on_each_pair's_order": {"agree": 5, "disagree": 0, "too_close_to_tell": 1}}, "all methods": {"on_each_member's_sign": {"agree": 4, "disagree": 0}, "on_each_pair's_order": {"agree": 5, "disagree": 0, "too_close_to_tell": 1}}, "r²SCAN+rVV10 against rev-vdW-DF2": {"on_each_member's_sign": {"agree": 4, "disagree": 0}, "on_each_pair's_order": {"agree": 5, "disagree": 0, "too_close_to_tell": 1}, "mean_difference": 43.8, "mean_absolute_difference_as_percent_of_the_mean_size": 7.6, "mean_absolute_difference_in_changes_between_members_as_percent_of_their_mean_size": 31.0}, "optB88-vdW against rev-vdW-DF2": {"on_each_member's_sign": {"agree": 4, "disagree": 0}, "on_each_pair's_order": {"agree": 5, "disagree": 0, "too_close_to_tell": 1}, "mean_difference": 37.5, "mean_absolute_difference_as_percent_of_the_mean_size": 6.5, "mean_absolute_difference_in_changes_between_members_as_percent_of_their_mean_size": 23.8}}}, {"quantity": "the width of the film's window of self-limited growth up to 400 °C, in K (25 for each temperature in it)", "methods_and_checks": ["Our own mean-field simulations of thermal ALD on one face of the film, every 25 °C from 50 to 650 °C, with rate constants from plane-wave DFT: rev-vdW-DF2's structures and vibrations, and each functional's single points. Doses are 10 Pa of the precursor for 2 s and 100 Pa of each co-reactant for 10 s. optB88-vdW is close kin to rev-vdW-DF2, and RPBE has no dispersion, which can give a molecule a false barrier to landing. The model has only the film's own surface and buries free carbon only where a quantity says so, so it can miss the decomposition that ends a real window. It assumes that by-products never return, so that an uphill cycle can run, that a dose of Si or B limits itself, and that just one layer of a compound film can react in a cycle, and mixes freely. It also assumes that H and a co-reactant's own species don't crowd the precursor's, though in DFT's layers they do. Many windows rest on that, so a note gives rev-vdW-DF2's value with shared crowding where it differs. Each cycle has its own list of steps, whose choice can change a carbon-bearing precursor's growth hundreds of times, and decide whether there is any. A full layer can jam, since a step's products need their whole size in it, which can give a false lack of growth. Growth can be very sensitive to those sizes: making one residue 7% smaller cut one cycle's a hundredfold, and giving fragments that differ only in H their own sizes, in place of one, moved some onsets by over 200 K, in several functionals alike. Growth counts as the film's where it's near its composition, the precursor doesn't go on depositing with its residues, and no one foreign solid stays favoured, with over one atom a nm² of its foreign elements on the face, through all the doses (in unlimited growth, the precursor's) of the last cycle, or of most of the last ones where they swing. One usually is after some dose, so a real film may be impure. Growth doesn't count as self-limited where a longer dose of the precursor, or of a co-reactant with Al or Zn, was found to raise the deposit steeply, to several layers. All four functionals put every checked deposition from a halide, a carbonyl or RuO4 too far uphill, by about half of its enthalpy's mean size, so a lack of growth, or etching, may be false even where they agree. This model missed our pass mark against published processes (70% of each outcome right, and temperatures within 50 K, better than guessing their median and 75% in order). So did an earlier version, whose cases guided its changes. It ran at its own doses, on flat faces, and is fitted to no case, but wasn't built blind to any. Growth counted, self-limited or not, at any temperature that the paper tried, unless one foreign solid stayed favoured. The figures are rev-vdW-DF2's. Its new cases are too few for a pass. Of 6 processes that grew the metal, it grew it in 3, but all of those are just old cases with one more dose. In 6 that grew an oxide or a nitride, it grew no metal, but nothing else either. For 7 precursors, its temperatures of decomposition were a mean 219 K from the published ones (42% of the absolute temperature; +162 K with its sign), or 120 K (23%; +40 K) if their carbon can become graphite, against 85 K for guessing their median. Many of the published ones are only upper bounds, and one is disputed. On the old cases, which are no test of the changes, it grew the metal in 19 of the 24 that did (RPBE in 4, and rev-vdW-DF2 in 2 if every adsorbate crowds every other), and wrongly in 3 of the 11 that didn't. It was off by 78 K (16%; +58 K) in 18 lowest reported temperatures of growth, against 47 K for guessing, and by 267 K (50%; +255 K) in 8 of decomposition, or 126 K (24%; +37 K) with graphite, against 86 K. Temperatures outside 50 to 650 °C count as those ends, and without graphite 9 of the 15 precursors didn't decompose below 650 °C. Most of the processes that grew the metal burn the ligands of Ru, Rh or Ir, and none confirms the model's growth from a chloride, or of a silicide or an aluminide. The model also missed our pass mark on published processes for Co, Cu, Ni, Pt, W and four nitrides, with no silicide or aluminide among them. They were listed beforehand, but the model was then changed after runs on closely related cycles, and a few weren't calculated. In rev-vdW-DF2 it grew the metal in 13 of 15 that did (7 if every adsorbate crowds every other, and 4 in RPBE), though two of those were only a Cu precursor's own decomposition. The count stayed at 13 until more of nitrogen's steps were added, which made it 14, but that came after these results had been seen, so the gain is no test. It grew the metal in just 2 of 12 more that had been set aside as poorer tests. It grew a conducting nitride in 2 of 10 that did, and only from 450 °C. Of 28 that gave an oxide, another nitride or nothing, it wrongly grew the conductor in 11 (4 with that crowding), and nothing in 14. With O₂ or O₃ as the only co-reactant, all 12 processes of Co, Cu, Ni and W really gave oxides, but it gave the metal in 7. It was off by a mean 122 K (23% of the absolute temperature; +89 K with its sign) in 11 lowest reported temperatures of growth, most of all on the nitrides, against 79 K for guessing their median. In 11 temperatures of decomposition, many only bounds and none on Cu or Ni, it was off by 264 K (51%; +264 K), or 135 K (26%; +84 K) with graphite, against 66 K. Those figures count as 650 °C the 2 that didn't grow below that, and the 7 that didn't decompose (1 with graphite)."], "members": [{"member": "C49-TiSi₂(021)", "note": "Any metal from the precursor by itself grows at this compound face's rates, though it would soon cover the face, so such growth may be false. The precursor's carbon has no sink in the model's main runs, so any that stays shuts the face, and limits the growth by assumption. A lack of deposition by the precursor alone, or a window's upper end, is therefore no sign that it's stable. In the other limit, if its carbon can also become graphite with no barrier, which may be too easy, the precursor alone first goes on depositing at 175 °C in rev-vdW-DF2. Only bare C atoms and chains become graphite, so any other fragments can jam the face, and delay that by over 100 K. ", "rev-vdW-DF2": 0.0, "r²SCAN+rVV10": 0.0, "optB88-vdW": 0.0, "RPBE": 0.0}, {"member": "C54-TiSi₂(111)", "note": "Any metal from the precursor by itself grows at this compound face's rates, though it would soon cover the face, so such growth may be false. The precursor's carbon has no sink in the model's main runs, so any that stays shuts the face, and limits the growth by assumption. A lack of deposition by the precursor alone, or a window's upper end, is therefore no sign that it's stable. In the other limit, if its carbon can also become graphite with no barrier, which may be too easy, the precursor alone first goes on depositing at 225 °C in rev-vdW-DF2. Only bare C atoms and chains become graphite, so any other fragments can jam the face, and delay that by over 100 K. Near or below the simulated amounts of C* and Si*, DFT's layers rebuild the face or react, so their saturation is unsure, and a real face may go on reacting.", "rev-vdW-DF2": 0.0, "r²SCAN+rVV10": 0.0, "optB88-vdW": 0.0, "RPBE": 0.0}, {"member": "C54-TiSi₂(131)", "note": "Any metal from the precursor by itself grows at this compound face's rates, though it would soon cover the face, so such growth may be false. The precursor's carbon has no sink in the model's main runs, so any that stays shuts the face, and limits the growth by assumption. A lack of deposition by the precursor alone, or a window's upper end, is therefore no sign that it's stable. In the other limit, if its carbon can also become graphite with no barrier, which may be too easy, the precursor alone first goes on depositing at 500 °C in rev-vdW-DF2. Only bare C atoms and chains become graphite, so any other fragments can jam the face, and delay that by over 100 K. Near or below the simulated amounts of Si*, DFT's layers rebuild the face or react, so their saturation is unsure, and a real face may go on reacting.", "rev-vdW-DF2": 0.0, "r²SCAN+rVV10": 0.0, "optB88-vdW": 0.0, "RPBE": 0.0}, {"member": "Ti₅Si₃(0001)", "note": "Any metal from the precursor by itself grows at this compound face's rates, though it would soon cover the face, so such growth may be false. The precursor's carbon has no sink in the model's main runs, so any that stays shuts the face, and limits the growth by assumption. A lack of deposition by the precursor alone, or a window's upper end, is therefore no sign that it's stable. In the other limit, if its carbon can also become graphite with no barrier, which may be too easy, the precursor alone first goes on depositing at 300 °C in rev-vdW-DF2. Only bare C atoms and chains become graphite, so any other fragments can jam the face, and delay that by over 100 K. At 150 °C in RPBE the cycles don't settle, but swing, and their mean is given. Such swings need the model's uniform layer, and may not be real.", "rev-vdW-DF2": 0.0, "r²SCAN+rVV10": 0.0, "optB88-vdW": 0.0, "RPBE": 0.0}], "agreement": {"margin": 25.0, "all methods but RPBE": {"on_each_member's_sign": {"agree": 0, "disagree": 0, "too_close_to_tell": 4}, "on_each_pair's_order": {"agree": 0, "disagree": 0, "too_close_to_tell": 6}}, "all methods": {"on_each_member's_sign": {"agree": 0, "disagree": 0, "too_close_to_tell": 4}, "on_each_pair's_order": {"agree": 0, "disagree": 0, "too_close_to_tell": 6}}, "r²SCAN+rVV10 against rev-vdW-DF2": {"on_each_member's_sign": {"agree": 0, "disagree": 0, "too_close_to_tell": 4}, "on_each_pair's_order": {"agree": 0, "disagree": 0, "too_close_to_tell": 6}, "mean_difference": 0.0, "mean_absolute_difference_as_percent_of_the_mean_size": null, "mean_absolute_difference_in_changes_between_members_as_percent_of_their_mean_size": null}, "optB88-vdW against rev-vdW-DF2": {"on_each_member's_sign": {"agree": 0, "disagree": 0, "too_close_to_tell": 4}, "on_each_pair's_order": {"agree": 0, "disagree": 0, "too_close_to_tell": 6}, "mean_difference": 0.0, "mean_absolute_difference_as_percent_of_the_mean_size": null, "mean_absolute_difference_in_changes_between_members_as_percent_of_their_mean_size": null}, "RPBE against rev-vdW-DF2": {"on_each_member's_sign": {"agree": 0, "disagree": 0, "too_close_to_tell": 4}, "on_each_pair's_order": {"agree": 0, "disagree": 0, "too_close_to_tell": 6}, "mean_difference": 0.0, "mean_absolute_difference_as_percent_of_the_mean_size": null, "mean_absolute_difference_in_changes_between_members_as_percent_of_their_mean_size": null}}}]}